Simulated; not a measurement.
{"series": "Wet etching by HO₂⁻, as an oxidant, with 2 further water molecules: M(OH)₂ with two M′H₃ groups, one of which leaves", "what_changes": "the elements M and M′", "about": "These values are gathered from the members' own records, and the series may have further members that aren't given here. A pair of members is compared in the methods that have both. The methods disagree on it if two put it in opposite orders, each by more than any stated margin, and it's otherwise too close to tell if one is within that margin. Signs are counted likewise. A percentage is null where the mean size is within the margin. Agreement between methods doesn't show that they're right.", "quantities": [{"quantity": "the free-energy barrier at 25 °C, in kJ/mol, as the largest rise from the separate reactants, their complex or an intermediate", "methods_and_checks": ["Each cluster is a free molecule, whose name gives the bond that breaks after a dash, or as atoms 1 and 2 of its SMILES, and one step's rate isn't a film's etch rate. The functionals' values are def2-TZVPD single points by PySCF 2.15.1, in SMD water unless another continuum is named, on B3LYP-D4's structures, which a learned potential proposed, and with B3LYP-D4's vibrations. Any CCSD(T) is Psi4 1.11's DLPNO, with MP2's correction to the basis limit and ωB97M-V's solvation. The separate reactants are the cluster alone, and the etchant with its waters, each at 1 mol/L but for water, which is pure. Every method's barrier is along the path whose top is the lowest found by ωB97M-V, though it may start from a minimum beside that path, and every method's highest free energy is on that same path, which needn't be the lowest by the other methods. These calculations missed their check against measurements. ωB97M-V's barriers are 13 kJ/mol (17%) off on average for molecules in water, and order 49 of 53 clearly different pairs rightly, but its differences are about as far off as the measured ones are large. Against films' etch rates it's 27 kJ/mol (30%) off for Si, Ge and their compounds, and 44 (54%) too low for metals' oxides. It orders only 24 of 35 clear pairs of films rightly, and wrongly makes nitride faster than silica in dilute HF, and Ge slower than Si in H₂O₂.", "In our oxidations by peroxides, ωB97M-V is on average 14 kJ/mol (about 12% of the barrier) above CCSD(T) at 100 highest saddles whose O–O is over 1.7 Å, by up to 49, but on average level with it at 292 shorter ones. So a barrier with a long O–O is probably too high, and its choice between two mechanisms with unlike O–O lengths is unreliable.", "The products' complex is the lowest oxidised form that was found, which may lie further steps beyond the last saddle."], "members": [{"member": "Si(SiH₃)(OH)₂–SiH₃", "note": "Oxidation in several steps.", "ωB97M-V": 17.9, "PBE0-D3(BJ)": 29.2, "r²SCAN-D4": 26.5, "LC-ωPBE-D3(BJ)": 36.7, "CCSD(T)": 21.8, "ωB97M-V in C-PCM": 22.9}, {"member": "Si(GeH₃)(OH)₂–GeH₃", "note": "Oxidation in several steps. Its record lists a doubt.", "ωB97M-V": 29.7, "PBE0-D3(BJ)": 35.9, "r²SCAN-D4": 37.0, "LC-ωPBE-D3(BJ)": 40.8, "ωB97M-V in C-PCM": 42.8}, {"member": "Ge(SiH₃)(OH)₂–SiH₃", "note": "Oxidation in several steps.", "ωB97M-V": 58.9, "PBE0-D3(BJ)": 45.0, "r²SCAN-D4": 25.9, "LC-ωPBE-D3(BJ)": 62.9, "ωB97M-V in C-PCM": 60.5}], "agreement": {"margin": 4.0, "all methods": {"on_each_member's_sign": {"agree": 3, "disagree": 0}, "on_each_pair's_order": {"agree": 1, "disagree": 1, "too_close_to_tell": 1}}, "PBE0-D3(BJ) against ωB97M-V": {"on_each_member's_sign": {"agree": 3, "disagree": 0}, "on_each_pair's_order": {"agree": 3, "disagree": 0}, "mean_difference": 1.2, "mean_absolute_difference_as_percent_of_the_mean_size": 29.5, "mean_absolute_difference_in_changes_between_members_as_percent_of_their_mean_size": 61.5}, "r²SCAN-D4 against ωB97M-V": {"on_each_member's_sign": {"agree": 3, "disagree": 0}, "on_each_pair's_order": {"agree": 1, "disagree": 1, "too_close_to_tell": 1}, "mean_difference": -5.7, "mean_absolute_difference_as_percent_of_the_mean_size": 45.9, "mean_absolute_difference_in_changes_between_members_as_percent_of_their_mean_size": 101.5}, "LC-ωPBE-D3(BJ) against ωB97M-V": {"on_each_member's_sign": {"agree": 3, "disagree": 0}, "on_each_pair's_order": {"agree": 3, "disagree": 0}, "mean_difference": 11.3, "mean_absolute_difference_as_percent_of_the_mean_size": 31.8, "mean_absolute_difference_in_changes_between_members_as_percent_of_their_mean_size": 36.1}, "ωB97M-V in C-PCM against ωB97M-V": {"on_each_member's_sign": {"agree": 3, "disagree": 0}, "on_each_pair's_order": {"agree": 3, "disagree": 0}, "mean_difference": 6.57, "mean_absolute_difference_as_percent_of_the_mean_size": 18.5, "mean_absolute_difference_in_changes_between_members_as_percent_of_their_mean_size": 28.0}}}, {"quantity": "the path's highest free energy above the separate reactants at 25 °C, in kJ/mol", "methods_and_checks": ["Each cluster is a free molecule, whose name gives the bond that breaks after a dash, or as atoms 1 and 2 of its SMILES, and one step's rate isn't a film's etch rate. The functionals' values are def2-TZVPD single points by PySCF 2.15.1, in SMD water unless another continuum is named, on B3LYP-D4's structures, which a learned potential proposed, and with B3LYP-D4's vibrations. Any CCSD(T) is Psi4 1.11's DLPNO, with MP2's correction to the basis limit and ωB97M-V's solvation. The separate reactants are the cluster alone, and the etchant with its waters, each at 1 mol/L but for water, which is pure. Every method's barrier is along the path whose top is the lowest found by ωB97M-V, though it may start from a minimum beside that path, and every method's highest free energy is on that same path, which needn't be the lowest by the other methods. These calculations missed their check against measurements. ωB97M-V's barriers are 13 kJ/mol (17%) off on average for molecules in water, and order 49 of 53 clearly different pairs rightly, but its differences are about as far off as the measured ones are large. Against films' etch rates it's 27 kJ/mol (30%) off for Si, Ge and their compounds, and 44 (54%) too low for metals' oxides. It orders only 24 of 35 clear pairs of films rightly, and wrongly makes nitride faster than silica in dilute HF, and Ge slower than Si in H₂O₂.", "In our oxidations by peroxides, ωB97M-V is on average 14 kJ/mol (about 12% of the barrier) above CCSD(T) at 100 highest saddles whose O–O is over 1.7 Å, by up to 49, but on average level with it at 292 shorter ones. So a barrier with a long O–O is probably too high, and its choice between two mechanisms with unlike O–O lengths is unreliable.", "The products' complex is the lowest oxidised form that was found, which may lie further steps beyond the last saddle."], "members": [{"member": "Si(SiH₃)(OH)₂–SiH₃", "ωB97M-V": 14.4, "PBE0-D3(BJ)": 20.6, "r²SCAN-D4": 12.3, "LC-ωPBE-D3(BJ)": 36.7, "CCSD(T)": 18.1, "ωB97M-V in C-PCM": 8.7}, {"member": "Si(GeH₃)(OH)₂–GeH₃", "ωB97M-V": 24.9, "PBE0-D3(BJ)": 25.9, "r²SCAN-D4": 21.1, "LC-ωPBE-D3(BJ)": 40.8, "ωB97M-V in C-PCM": 25.0}, {"member": "Ge(SiH₃)(OH)₂–SiH₃", "ωB97M-V": 27.5, "PBE0-D3(BJ)": 27.3, "r²SCAN-D4": 17.6, "LC-ωPBE-D3(BJ)": 62.9, "ωB97M-V in C-PCM": 14.6}], "agreement": {"margin": 4.0, "all methods": {"on_each_member's_sign": {"agree": 3, "disagree": 0}, "on_each_pair's_order": {"agree": 2, "disagree": 1}}, "PBE0-D3(BJ) against ωB97M-V": {"on_each_member's_sign": {"agree": 3, "disagree": 0}, "on_each_pair's_order": {"agree": 2, "disagree": 0, "too_close_to_tell": 1}, "mean_difference": 2.33, "mean_absolute_difference_as_percent_of_the_mean_size": 11.1, "mean_absolute_difference_in_changes_between_members_as_percent_of_their_mean_size": 48.9}, "r²SCAN-D4 against ωB97M-V": {"on_each_member's_sign": {"agree": 3, "disagree": 0}, "on_each_pair's_order": {"agree": 2, "disagree": 0, "too_close_to_tell": 1}, "mean_difference": -5.27, "mean_absolute_difference_as_percent_of_the_mean_size": 23.7, "mean_absolute_difference_in_changes_between_members_as_percent_of_their_mean_size": 59.5}, "LC-ωPBE-D3(BJ) against ωB97M-V": {"on_each_member's_sign": {"agree": 3, "disagree": 0}, "on_each_pair's_order": {"agree": 2, "disagree": 0, "too_close_to_tell": 1}, "mean_difference": 24.5, "mean_absolute_difference_as_percent_of_the_mean_size": 110.2, "mean_absolute_difference_in_changes_between_members_as_percent_of_their_mean_size": 148.9}, "ωB97M-V in C-PCM against ωB97M-V": {"on_each_member's_sign": {"agree": 3, "disagree": 0}, "on_each_pair's_order": {"agree": 2, "disagree": 0, "too_close_to_tell": 1}, "mean_difference": -6.17, "mean_absolute_difference_as_percent_of_the_mean_size": 28.0, "mean_absolute_difference_in_changes_between_members_as_percent_of_their_mean_size": 99.2}}}]}